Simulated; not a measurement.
{"formula": "Sr2Ir3O9", "space_group": "I23", "property": "a calculation that gave no result", "of": {"calculation": "magnetocrystalline anisotropy", "settings": {"functional": "r2SCAN", "self-consistent": false}}, "method": {"name": "magnetocrystalline anisotropy, for the crystal as relaxed in r²SCAN", "program": "dft"}, "notes": ["The remaining notes are on the crystal's structure and ground state.", "Without a U, r²SCAN can turn an insulating oxide or halide with moments into a metal.", "r²SCAN can give a metal moments that are too large, or that the real one lacks, and can choose the wrong order."], "structure": {"cell": {"a": 9.167}, "sites": [["Sr", "8c", 0.1963, 0.1963, 0.1963], ["Ir", "12e", 0.3634, 0.5, 0], ["O", "12d", 0.3316, 0, 0], ["O", "24f", 0.0179, 0.3472, 0.7148]], "relaxed_in": "r²SCAN", "starting_structure": "a guess, made by putting other elements into another crystal's structure, and relaxing or resizing it with learned potentials"}, "ground_state": {"method": "r²SCAN", "program": "dft", "energy_above_hull_meV_per_atom": 12, "magnetic_order": "ferromagnetic"}, "notes_on_the_results": {"notes": ["No orbital moments are given, since the spins' response to spin–orbit coupling could not be solved. By its cubic symmetry the crystal has no anisotropy of second order.", "The remaining notes are on the crystal's structure and ground state.", "Spin–orbit coupling takes the ground state's density of states at the Fermi level from 0.13 to 0.41 per eV per atom.", "Spin–orbit coupling takes the ground state's largest spin moment from 0.29 to 0.16 μB."]}, "run_times": {"this_calculation": ["r²SCAN single point with force-theorem magnetic anisotropy, stopped by an error (28 atoms, 5×5×5 k-mesh, spin-polarised): 79 s on 16 vCPUs (AMD EPYC)."]}}